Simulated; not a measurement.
{"formula": "CaB2Se6", "space_group": "Cmce", "property": "effective masses", "method": {"name": "r²SCAN+rVV10 without spin–orbit coupling or phonons, as the bare bands' conductivity masses, averaged over each edge's carriers at 300 K", "program": "The DFT code and BoltzTraP2 26.3.1", "known_error": "In our tests against HSE06 with spin–orbit coupling, r²SCAN's mean masses were 8% off for the electrons of 12 semiconductors and 13% off for the holes of nine, which were mostly too light."}, "notes": ["The layers lie in the ab plane.", "A carrier's mass is the harmonic mean over directions.", "The distance to the next band is the least at one k-point, among the states within 0.1 eV of the edge.", "Coordinates of k are in the reciprocal axes of the conventional cell.", "The remaining notes are on the crystal's structure and ground state.", "The gap in r²SCAN+rVV10 is typically 20 to 30% too narrow, by our tests."], "caution": "Some of these results are doubtful; see the notes after them.", "values": {"electron_mass_mₑ": 1.2, "electron_masses_by_direction_mₑ": {"along c": 0.97, "along a": 1.3, "along b": 1.6}, "electron_mass_within_layers_mₑ": 1.4, "electron_density_of_states_mass_mₑ": 1.6, "effective_density_of_conduction_states_at_300_K_per_cm3": 4.9e+19, "conduction_bottom_at": "Γ", "distance_to_the_next_conduction_band_eV": 0.03, "hole_mass_mₑ": 0.54, "hole_masses_by_direction_mₑ": {"along a": 0.41, "along c": 0.48, "along b": 0.98}, "hole_mass_within_layers_mₑ": 0.58, "hole_density_of_states_mass_mₑ": 0.54, "effective_density_of_valence_states_at_300_K_per_cm3": 9.9e+18, "valence_top_at": "zone-boundary point k = (1, 0, 0)", "distance_to_the_next_valence_band_eV": 0.43}, "structure": {"cell": {"a": 12.741, "b": 6.591, "c": 10.043}, "sites": [["Ca", "4a", 0, 0, 0], ["B", "8d", 0.3949, 0, 0], ["Se", "8f", 0, 0.0974, 0.3536], ["Se", "16g", 0.1886, 0.223, 0.5881]], "relaxed_in": "r²SCAN+rVV10", "starting_structure": "a guess, made by putting other elements into another crystal's structure, and relaxing or resizing it with learned potentials"}, "ground_state": {"method": "r²SCAN+rVV10", "program": "dft", "energy_above_hull_meV_per_atom": 55, "magnetic_order": "none"}, "notes_on_the_results": {"notes": ["HSE06 puts the conduction bottom at zone-boundary point k = (1, 0, 0), so the electrons' masses may differ from these."]}, "run_times": {"this_property": ["r²SCAN+rVV10 single point with band energies, 5 runs (18 atoms, 24 k-points): from 11 s (bands at 35 k-points) to 36 s (bands at 320 k-points) on 16 vCPUs (AMD EPYC), summing to 2.2 min.", "r²SCAN+rVV10 single point with band energies (18 atoms, 24 k-points, bands at 9 k-points): 18 s on 4 vCPUs (AMD EPYC).", "BoltzTraP2, band interpolation and Boltzmann transport (18 atoms, 6 bands, 453 irreducible k-points): 10 s on 4 vCPUs (AMD EPYC).", "Together these used 37 vCPU-minutes."]}}